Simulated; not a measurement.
{"series": "Core-level shifts of the host's atoms around a guest on a site of Hf next to an interstitial H in Hf₀.₅Zr₀.₅O₂ in hafnia's polar orthorhombic form, with Hf and Zr in alternate (001) planes", "what_changes": "the guest and the charge, and with them at times the shape or the kind of site", "about": "These values are gathered from the members' own records, and the series may have further members that aren't given here. A pair of members is compared in the methods that have both. The methods disagree on it if two put it in opposite orders, each by more than any stated margin, and it's otherwise too close to tell if one is within that margin. Signs are counted likewise. A percentage is null where the mean size is within the margin. Agreement between methods doesn't show that they're right.", "quantities": [{"quantity": "the O 1s shift of any O that is bonded to H, or else of the defect's own O, or else of the one whose bonds it changes most, or if our count of bonds finds none, of the one within 5.5 Å that has the largest initial-state shift, against its own site in the perfect crystal (or, if it's on none, the mean of the sites), in eV", "methods_and_checks": ["Each is a ΔSCF shift in VASP, with a whole core hole, on r²SCAN's structure in a cell of 144 sites, and is positive for a higher binding energy. A small v is a vacancy. This method missed its lab check: r²SCAN's shifts of hosts' atoms were a mean 56% off those measured for the same bonds at surfaces, at interfaces and in films, mostly too large at charged defects and too small at neutral ones, and its shifts of guests were 89% off. That of Si–H in silicon had the wrong sign, and no metal's line was checked."], "members": [{"member": "Al_Hf–H_i(-2)", "note": "The O is on or near a site of its own, 2.0 Å from the nearest part of the defect, and has 1 Al at 2.00 Å, 2 Zr at 2.10 to 2.26 Å and 1 Hf at 2.39 Å.", "r²SCAN": -0.58, "HSE06": -0.62, "PBEsol": -0.57}, {"member": "Al_Hf–H_i(0)", "note": "The O is on or near a site of its own, 1.0 Å from the nearest part of the defect, and has 1 H at 0.98 Å, 1 Al at 1.97 Å, 1 Hf at 2.42 Å and 1 Zr at 2.43 Å.", "r²SCAN": 1.8, "HSE06": 1.78, "PBEsol": 1.63}, {"member": "Ga_Hf–H_i(-2)", "note": "The O is on or near a site of its own, 2.0 Å from the nearest part of the defect, and has 1 Ga at 1.97 Å, 2 Zr at 2.16 to 2.58 Å and 1 Hf at 2.28 Å.", "r²SCAN": -0.48, "HSE06": -0.49, "PBEsol": -0.41}, {"member": "Ga_Hf–H_i(0)", "note": "The O is on or near a site of its own, 1.0 Å from the nearest part of the defect, and has 1 H at 0.98 Å, 1 Ga at 2.04 Å, 1 Hf at 2.36 Å and 1 Zr at 2.38 Å.", "r²SCAN": 1.86, "HSE06": 1.86, "PBEsol": 1.69}, {"member": "La_Hf–H_i(-2)", "note": "The O is on or near a site of its own, 2.2 Å from the nearest part of the defect, and has 2 Zr at 2.07 to 2.29 Å, 1 Hf at 2.14 Å, 1 La at 2.31 Å and 2 O at 2.38 to 2.39 Å.", "r²SCAN": -0.38, "HSE06": -0.36, "PBEsol": -0.31}, {"member": "La_Hf–H_i(0)", "note": "The O is on or near a site of its own, 1.0 Å from the nearest part of the defect, and has 1 H at 0.98 Å, 1 Hf at 2.11 Å, 1 Zr at 2.28 Å and 1 La at 2.46 Å.", "r²SCAN": 2.19, "HSE06": 2.22, "PBEsol": 2.0}, {"member": "Mg_Hf–H_i(-1)", "note": "The O is on or near a site of its own, 1.0 Å from the nearest part of the defect, and has 1 H at 0.97 Å, 1 Mg at 2.13 Å, 1 Hf at 2.24 Å and 1 Zr at 2.31 Å.", "r²SCAN": 1.73, "HSE06": 1.72, "PBEsol": 1.56}, {"member": "Sc_Hf–H_i(-2)", "note": "The O is on or near a site of its own, 2.1 Å from the nearest part of the defect, and has 2 Zr at 2.10 to 2.40 Å, 1 Sc at 2.14 Å, 1 Hf at 2.22 Å and 3 O at 2.49 to 2.55 Å.", "r²SCAN": -0.56, "HSE06": -0.55, "PBEsol": -0.49}, {"member": "Sc_Hf–H_i(0)", "note": "The O is on or near a site of its own, 1.0 Å from the nearest part of the defect, and has 1 H at 0.97 Å, 1 Sc at 2.17 Å, 1 Hf at 2.24 Å and 1 Zr at 2.31 Å.", "r²SCAN": 2.12, "HSE06": 2.15, "PBEsol": 1.93}, {"member": "Si_Hf–H_i(+1)", "note": "The O is on or near a site of its own, 1.0 Å from the nearest part of the defect, and has 1 H at 0.98 Å, 1 Si at 1.81 Å, 1 Zr at 2.58 Å and 1 Hf at 2.64 Å.", "r²SCAN": 2.1, "HSE06": 2.07, "PBEsol": 1.91}, {"member": "Si_Hf–H_i(-1)", "note": "The O is on or near a site of its own, 1.7 Å from the nearest part of the defect, and has 1 Si at 1.66 Å and 2 Zr at 2.10 to 2.28 Å. Another O shifts the other way, by -0.89 eV in r²SCAN.", "r²SCAN": 0.99, "HSE06": 1.0, "PBEsol": 0.9}, {"member": "Sr_Hf–H_i(-1)", "note": "The O is on or near a site of its own, 1.0 Å from the nearest part of the defect, and has 1 H at 0.97 Å, 1 Hf at 2.10 Å, 1 Zr at 2.26 Å and 1 Sr at 2.43 Å.", "r²SCAN": 1.95, "HSE06": 1.96, "PBEsol": 1.77}, {"member": "Sr_Hf–H_i(-3)", "note": "The O is on or near a site of its own, 2.3 Å from the nearest part of the defect, and has 2 Zr at 2.04 to 2.23 Å, 1 Hf at 2.12 Å, 1 Sr at 2.36 Å and 2 O at 2.38 to 2.39 Å.", "r²SCAN": -0.64, "HSE06": -0.64, "PBEsol": -0.57}, {"member": "Ta_Hf–H_i(-2)", "note": "The O is on or near a site of its own, 2.3 Å from the nearest part of the defect, and has 2 Zr at 2.16 to 2.29 Å, 1 Hf at 2.23 Å and 1 Ta at 2.27 Å.", "r²SCAN": -0.6, "HSE06": -0.63, "PBEsol": -0.54}, {"member": "Ta_Hf–H_i(0)", "note": "The O is on or near a site of its own, 2.1 Å from the nearest part of the defect, and has 1 Ta at 2.06 Å, 1 Hf at 2.08 Å and 1 Zr at 2.14 Å.", "r²SCAN": 0.41, "HSE06": 0.42, "PBEsol": 0.4}, {"member": "Ti_Hf–H_i(+1)", "note": "The O is on or near a site of its own, 1.0 Å from the nearest part of the defect, and has 1 H at 0.97 Å, 1 Ti at 2.12 Å, 1 Hf at 2.29 Å and 1 Zr at 2.39 Å.", "r²SCAN": 2.24, "HSE06": 2.29, "PBEsol": 2.04}, {"member": "Y_Hf–H_i(-2)", "note": "The O is on or near a site of its own, 2.2 Å from the nearest part of the defect, and has 2 Zr at 2.08 to 2.32 Å, 1 Hf at 2.18 Å, 1 Y at 2.23 Å and 2 O at 2.42 to 2.44 Å.", "r²SCAN": -0.45, "HSE06": -0.43, "PBEsol": -0.38}, {"member": "Y_Hf–H_i(0)", "note": "The O is on or near a site of its own, 1.0 Å from the nearest part of the defect, and has 1 H at 0.98 Å, 1 Hf at 2.13 Å, 1 Zr at 2.31 Å and 1 Y at 2.34 Å.", "r²SCAN": 2.28, "HSE06": 2.31, "PBEsol": 2.09}], "agreement": {"margin": 0.1, "all methods": {"on_each_member's_sign": {"agree": 18, "disagree": 0}, "on_each_pair's_order": {"agree": 133, "disagree": 0, "too_close_to_tell": 20}}, "HSE06 against r²SCAN": {"on_each_member's_sign": {"agree": 18, "disagree": 0}, "on_each_pair's_order": {"agree": 133, "disagree": 0, "too_close_to_tell": 20}, "mean_difference": 0.00444, "mean_absolute_difference_as_percent_of_the_mean_size": 1.5, "mean_absolute_difference_in_changes_between_members_as_percent_of_their_mean_size": 2.0}, "PBEsol against r²SCAN": {"on_each_member's_sign": {"agree": 18, "disagree": 0}, "on_each_pair's_order": {"agree": 133, "disagree": 0, "too_close_to_tell": 20}, "mean_difference": -0.0739, "mean_absolute_difference_as_percent_of_the_mean_size": 9.3, "mean_absolute_difference_in_changes_between_members_as_percent_of_their_mean_size": 9.5}}}, {"quantity": "the Zr 3d shift of the defect's own Zr, or else of the one whose bonds it changes most, or if our count of bonds finds none, of the one within 5.5 Å that has the largest initial-state shift, against its own site in the perfect crystal (or, if it's on none, the mean of the sites), in eV", "methods_and_checks": ["Each is a ΔSCF shift in VASP, with a whole core hole, on r²SCAN's structure in a cell of 144 sites, and is positive for a higher binding energy. A small v is a vacancy. This method missed its lab check: r²SCAN's shifts of hosts' atoms were a mean 56% off those measured for the same bonds at surfaces, at interfaces and in films, mostly too large at charged defects and too small at neutral ones, and its shifts of guests were 89% off. That of Si–H in silicon had the wrong sign, and no metal's line was checked."], "members": [{"member": "Al_Hf–H_i(-2)", "note": "The Zr is on or near a site of its own, 2.0 Å from the nearest part of the defect, and has 1 H at 1.97 Å and 7 O at 2.04 to 2.39 Å.", "r²SCAN": -0.61, "HSE06": -0.66, "PBEsol": -0.59}, {"member": "La_Hf–H_i(-2)", "note": "The Zr is on or near a site of its own, 2.0 Å from the nearest part of the defect, and has 7 O at 2.01 to 2.29 Å and 1 H at 2.02 Å.", "r²SCAN": -0.66, "HSE06": -0.72, "PBEsol": -0.65}, {"member": "La_Hf–H_i(0)", "note": "The Zr is on or near a site of its own, 3.8 Å from the nearest part of the defect, and has 7 O at 2.03 to 2.32 Å. It was chosen for its initial-state shift.", "r²SCAN": -0.17, "HSE06": -0.17, "PBEsol": -0.16}, {"member": "Ta_Hf–H_i(0)", "note": "The Zr is on or near a site of its own, 2.2 Å from the nearest part of the defect, and has 7 O at 2.05 to 2.36 Å and 1 H at 2.15 Å.", "r²SCAN": 0.01, "HSE06": 0.02, "PBEsol": -0.02}], "agreement": {"margin": 0.1, "all methods": {"on_each_member's_sign": {"agree": 3, "disagree": 0, "too_close_to_tell": 1}, "on_each_pair's_order": {"agree": 5, "disagree": 0, "too_close_to_tell": 1}}, "HSE06 against r²SCAN": {"on_each_member's_sign": {"agree": 3, "disagree": 0, "too_close_to_tell": 1}, "on_each_pair's_order": {"agree": 5, "disagree": 0, "too_close_to_tell": 1}, "mean_difference": -0.025, "mean_absolute_difference_as_percent_of_the_mean_size": 8.3, "mean_absolute_difference_in_changes_between_members_as_percent_of_their_mean_size": 10.6}, "PBEsol against r²SCAN": {"on_each_member's_sign": {"agree": 3, "disagree": 0, "too_close_to_tell": 1}, "on_each_pair's_order": {"agree": 5, "disagree": 0, "too_close_to_tell": 1}, "mean_difference": 0.0025, "mean_absolute_difference_as_percent_of_the_mean_size": 4.8, "mean_absolute_difference_in_changes_between_members_as_percent_of_their_mean_size": 6.1}}}, {"quantity": "the Hf 4f shift of the defect's own Hf, or else of the one whose bonds it changes most, or if our count of bonds finds none, of the one within 5.5 Å that has the largest initial-state shift, against its own site in the perfect crystal (or, if it's on none, the mean of the sites), in eV", "methods_and_checks": ["Each is a ΔSCF shift in VASP, with a whole core hole, on r²SCAN's structure in a cell of 144 sites, and is positive for a higher binding energy. A small v is a vacancy. This method missed its lab check: r²SCAN's shifts of hosts' atoms were a mean 56% off those measured for the same bonds at surfaces, at interfaces and in films, mostly too large at charged defects and too small at neutral ones, and its shifts of guests were 89% off. That of Si–H in silicon had the wrong sign, and no metal's line was checked. In our tests on a few gas molecules, this PAW file for Hf, with its frozen core, made Hf 4f shifts from the HfO₂ molecule's line about 0.3 eV (19%) larger than all-electron ΔSCF's in PySCF."], "members": [{"member": "Ga_Hf–H_i(-2)", "note": "The Hf is on or near a site of its own, 2.0 Å from the nearest part of the defect, and has 1 H at 1.98 Å and 7 O at 2.06 to 2.47 Å.", "r²SCAN": -0.44, "HSE06": -0.46, "PBEsol": -0.44}, {"member": "La_Hf–H_i(-2)", "note": "The Hf is on or near a site of its own, 2.2 Å from the nearest part of the defect, and has 7 O at 2.10 to 2.30 Å and 1 H at 2.15 Å.", "r²SCAN": -0.28, "HSE06": -0.29, "PBEsol": -0.29}, {"member": "Sc_Hf–H_i(-2)", "note": "The Hf is on or near a site of its own, 2.0 Å from the nearest part of the defect, and has 1 H at 2.00 Å and 7 O at 2.07 to 2.43 Å.", "r²SCAN": -0.43, "HSE06": -0.45, "PBEsol": -0.43}, {"member": "Sr_Hf–H_i(-3)", "note": "The Hf is on or near a site of its own, 2.1 Å from the nearest part of the defect, and has 1 H at 2.06 Å and 7 O at 2.10 to 2.35 Å.", "r²SCAN": -0.5, "HSE06": -0.53, "PBEsol": -0.5}, {"member": "Ta_Hf–H_i(-2)", "note": "The Hf is on or near a site of its own, 2.1 Å from the nearest part of the defect, and has 7 O at 2.07 to 2.33 Å and 1 H at 2.11 Å.", "r²SCAN": -0.69, "HSE06": -0.69, "PBEsol": -0.68}, {"member": "Ti_Hf–H_i(+1)", "note": "The Hf is on or near a site of its own, 2.7 Å from the nearest part of the defect, and has 7 O at 2.02 to 2.29 Å. It was chosen for its initial-state shift.", "r²SCAN": 0.21, "HSE06": 0.22, "PBEsol": 0.2}, {"member": "Y_Hf–H_i(-2)", "note": "The Hf is on or near a site of its own, 2.1 Å from the nearest part of the defect, and has 7 O at 2.08 to 2.37 Å and 1 H at 2.09 Å.", "r²SCAN": -0.31, "HSE06": -0.33, "PBEsol": -0.32}], "agreement": {"margin": 0.1, "all methods": {"on_each_member's_sign": {"agree": 7, "disagree": 0}, "on_each_pair's_order": {"agree": 17, "disagree": 0, "too_close_to_tell": 4}}, "HSE06 against r²SCAN": {"on_each_member's_sign": {"agree": 7, "disagree": 0}, "on_each_pair's_order": {"agree": 17, "disagree": 0, "too_close_to_tell": 4}, "mean_difference": -0.0129, "mean_absolute_difference_as_percent_of_the_mean_size": 3.8, "mean_absolute_difference_in_changes_between_members_as_percent_of_their_mean_size": 5.2}, "PBEsol against r²SCAN": {"on_each_member's_sign": {"agree": 7, "disagree": 0}, "on_each_pair's_order": {"agree": 17, "disagree": 0, "too_close_to_tell": 4}, "mean_difference": -0.00286, "mean_absolute_difference_as_percent_of_the_mean_size": 1.4, "mean_absolute_difference_in_changes_between_members_as_percent_of_their_mean_size": 2.8}}}]}